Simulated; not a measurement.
{"subject": "Diffusion of Ir's own atoms along the coincidence interface of Ir(111) with Si-terminated 3C-SiC(111)", "series": ["Solutes and the host's own atoms diffusing along the coincidence interface of Ir(111) with Si-terminated 3C-SiC(111), in which the moving element changes", "Diffusion of the host's own atoms along interfaces of Ir (fcc), in which the liner or cap changes"], "method": "Plane-wave PAW r²SCAN, at a cutoff of 570 eV, with no spin–orbit coupling, zero-point energy, tunnelling or entropy. The periodic cell has 144 sites and one defect, 9.4 Å from its images. Its size is fixed, as are the atoms at its second interface, 13.2 Å away through the Ir and 10.3 Å on the other side. The perfect crystal's cell has 108 sites, and meshes that are about as dense. A learned potential proposed the defect's forms and the hops between them, some of several atoms at once, from 4.5 Å into the Ir, where heights are negative, to 1.0 Å beyond the interface. An optimiser of ours then relaxed on r²SCAN's forces the forms that might be lowest, and the forms and saddles of the lowest routes, aiming at 0.03 eV/Å, on 6 k-points and with a Gaussian smearing of 0.25 eV. Those runs had no spin. Each relaxed hop was traced from end to end, in steps that move no atom by more than about 1 Å, so a short one may have no points but its ends and its top. No frequencies were calculated. Each energy is a single point on 31 k-points, with a search for lower electronic states, extrapolated from a smearing of 0.15 eV. There the program solves a few k-points and interpolates to the rest, and the search's trials take a coarser mesh. The other methods are such single points on r²SCAN's deciding structures, on 31 k-points, scaled to their own volume of Ir: PBEsol (390 eV, lengths × 0.9959) and RPBE (390 eV, lengths × 1.011). Lengths, charges and moments are r²SCAN's. A route is a chain of hops that carries the defect on without end, at least partly along the named direction, and its migration barrier is its highest point over that defect's lowest form. An activation energy adds the cost of forming that defect, with the host's atoms taken from or given to the perfect crystal.", "known_errors": "In random cases without a gap, a second search, twice as hard and on another potential, changed the easiest direction's value by 0.03 eV on average (2% of the mean value), and by over 0.1 eV in 4 of 32, and the other direction's by 0.02 eV on average (1% of the mean value), and by over 0.1 eV in 3 of 32. In tests, mostly of metals' grain boundaries, a new search in a cell of about twice the area changed the easiest direction's value by 0.15 eV on average (8% of the mean value), and by over 0.1 eV in 7 of 12, and the other direction's by 0.13 eV on average (6% of the mean value), and by over 0.1 eV in 3 of 11. One ordered boundary or interface at 0 K isn't a real one, which is more disordered and has many routes.", "lab_check": "This sort missed its lab check, of activation energies along wires' interfaces. Differences between liners or caps were off by 0.39 eV, or 128% of their measured size. Real liners and caps are often amorphous, and ours are crystals.", "clean_interface": {"method": "r²SCAN", "surface_cells_of_wire_and_partner": [4, 3], "angle_between_their_shortest_lattice_vectors_deg": 30.0, "wire_strain_percent": 0, "partner_principal_strains_percent": [1.9, 1.9], "wire_thickness_A": 13.2, "partner_thickness_A": 10.3, "wire_atoms_in_a_full_layer": 12, "wire_atoms_added_at_the_interface": 0, "wires_outer_layers": [{"atoms": 12, "spacing_from_the_partners_first_layer_A": 2.29}], "pairs_across_the_interface": {"Ir-C": {"shortest_A": 2.82}, "Ir-Si": {"shortest_A": 2.41, "within_3.02_A": {"pairs_per_nm2": 23.4, "mean_A": 2.69}}}, "work_of_separation_J_m2": 4.42, "work_of_parting_one_layer_within_the_wire_J_m2": 4.22, "found_by": "learned potentials' searches over translations and the number of the wire's atoms, with the lowest forms relaxed in r²SCAN. The orientation and termination were chosen, and the interface was kept sharp."}, "in_the_perfect_crystal": [{"defect": "the Ir vacancy", "searched": {"PET-MAD": {"starts": 5, "forms": 1, "paths": 1}, "r²SCAN": {"forms": 1, "paths": 1}}, "forms": [{"form": "A", "emptiest_Ir_site_before_it_was_emptied": {"neighbours_A": {"Ir": [2.72, 2.72, 2.72, 2.72, 2.72, 2.72, 2.72, 2.72, 2.72, 2.72, 2.72, 2.72]}, "next_atom_beyond_those_A": 3.84, "Voronoi_volume_A3": 14.2}, "nearest_atom_to_that_site_now_A": 2.68, "over_the_lowest_form_eV": {"r²SCAN": 0.0}}], "formation_energy_eV": {"r²SCAN": 1.67, "PBEsol": 1.91, "RPBE": 1.58}, "main_hops": [{"hop": 1, "between_forms": ["A", "A"], "atoms_that_move_A": [["Ir", 2.64]], "Ir_at_the_top": {"neighbours_A": {"Ir": [2.49, 2.49, 2.49, 2.49, 2.9, 2.9, 2.9, 2.91]}, "next_atom_beyond_those_A": 3.6, "Voronoi_volume_A3": 17.7, "Bader_charge_e": 0.09}, "top_over_its_two_ends_eV": {"r²SCAN": [2.66, 2.66]}, "top_over_the_lowest_form_eV": {"r²SCAN": 2.66}}], "lowest_route_in_any_direction": {"hops_in_a_repeat": 1, "repeat_A": 2.72, "highest_hop": 1, "migration_barrier_eV": {"r²SCAN": 2.66, "PBEsol": 2.8, "RPBE": 2.49}}}, {"defect": "the Ir interstitial", "searched": {"PET-MAD": {"starts": 36, "forms": 2, "paths": 62}, "r²SCAN": {"forms": 2, "paths": 1}}, "forms": [{"form": "A", "Ir_atom_farthest_off_a_site": {"neighbours_A": {"Ir": [2.2, 2.39, 2.39, 2.4, 2.4, 2.76, 2.89, 2.91, 2.91, 2.93]}, "next_atom_beyond_those_A": 3.8, "Voronoi_volume_A3": 12.7, "from_the_nearest_Ir_site_A": 1.1, "Bader_charge_e": -0.03}, "host_atoms_well_off_their_sites": 2, "over_the_lowest_form_eV": {"r²SCAN": 0.0}}, {"form": "B", "Ir_atom_farthest_off_a_site": {"neighbours_A": {"Ir": [2.22, 2.22, 2.22, 2.22]}, "next_atom_beyond_those_A": 3.19, "Voronoi_volume_A3": 13.6, "from_the_nearest_Ir_site_A": 1.66, "Bader_charge_e": 0.2}, "host_atoms_well_off_their_sites": 1, "over_the_lowest_form_eV": {"r²SCAN": 1.78}}], "formation_energy_eV": {"r²SCAN": 9.38, "PBEsol": 9.79, "RPBE": 8.62}, "main_hops": [{"hop": 1, "between_forms": ["A", "A"], "atoms_that_move_A": [["Ir", 1.17], ["Ir", 0.82], ["Ir", 0.81]], "Ir_at_the_top": {"neighbours_A": {"Ir": [2.23, 2.32, 2.36, 2.36, 2.41, 2.56]}, "next_atom_beyond_those_A": 2.98, "Voronoi_volume_A3": 12.6, "Bader_charge_e": 0.02}, "top_over_its_two_ends_eV": {"r²SCAN": [0.09, 0.09]}, "top_over_the_lowest_form_eV": {"r²SCAN": 0.09}}], "lowest_route_in_any_direction": {"hops_in_a_repeat": 2, "repeat_A": 3.84, "highest_hop": 1, "migration_barrier_eV": {"r²SCAN": 0.09, "PBEsol": 0.12, "RPBE": 0.1}}}], "at_the_interface": [{"defect": "the Ir vacancy", "searched": {"PET-MAD": {"starts": 20, "forms": 4, "paths": 13}, "r²SCAN": {"forms": 4, "paths": 2, "further_tops_looked_at": 4}}, "forms": [{"form": "A", "emptiest_Ir_site_before_it_was_emptied": {"height_A": -1.15, "neighbours_A": {"Ir": [2.67, 2.67, 2.67, 2.7, 2.7, 2.7, 2.77, 2.77, 2.77], "C": [2.82], "Si": [2.97, 2.97, 2.97]}, "next_atom_beyond_those_A": 3.84, "Voronoi_volume_A3": 14.8}, "nearest_atom_to_that_site_now_A": 2.61, "over_the_lowest_form_eV": {"r²SCAN": 0.0}}, {"form": "B", "emptiest_Ir_site_before_it_was_emptied": {"height_A": -3.37, "neighbours_A": {"Ir": [2.71, 2.71, 2.71, 2.71, 2.71, 2.71, 2.72, 2.72, 2.72, 2.73, 2.73, 2.73]}, "next_atom_beyond_those_A": 3.82, "Voronoi_volume_A3": 14.2}, "nearest_atom_to_that_site_now_A": 2.64, "over_the_lowest_form_eV": {"r²SCAN": 0.26}}, {"form": "C", "emptiest_Ir_site_before_it_was_emptied": {"height_A": -3.35, "neighbours_A": {"Ir": [2.69, 2.7, 2.7, 2.7, 2.7, 2.71, 2.71, 2.72, 2.73, 2.73, 2.73, 2.74]}, "next_atom_beyond_those_A": 3.8, "Voronoi_volume_A3": 14.2}, "nearest_atom_to_that_site_now_A": 2.6, "over_the_lowest_form_eV": {"r²SCAN": 0.28}}, {"form": "D", "emptiest_Ir_site_before_it_was_emptied": {"height_A": -1.14, "neighbours_A": {"Si": [2.41], "Ir": [2.67, 2.69, 2.72, 2.72, 2.72, 2.72, 2.73, 2.74, 2.77]}, "next_atom_beyond_those_A": 3.35, "Voronoi_volume_A3": 14.8}, "nearest_atom_to_that_site_now_A": 2.32, "over_the_lowest_form_eV": {"r²SCAN": 0.61}}], "formation_energy_eV": {"r²SCAN": 1.28, "PBEsol": 1.52, "RPBE": 1.2}, "main_hops": [{"hop": 1, "between_forms": ["A", "D"], "atoms_that_move_A": [["Ir", 2.27]], "Ir_at_the_top": {"height_A": -1.17, "neighbours_A": {"Si": [2.36], "Ir": [2.42, 2.51, 2.54, 2.85, 2.89]}, "next_atom_beyond_those_A": 3.27, "Voronoi_volume_A3": 18.4, "Bader_charge_e": -0.48}, "top_over_its_two_ends_eV": {"r²SCAN": [2.21, 1.6]}, "top_over_the_lowest_form_eV": {"r²SCAN": 2.21}}, {"hop": 2, "between_forms": ["D", "D"], "atoms_that_move_A": [["Ir", 2.74]], "Ir_at_the_top": {"height_A": -0.74, "neighbours_A": {"Si": [2.27, 2.82], "Ir": [2.49, 2.52, 2.64], "C": [2.56]}, "next_atom_beyond_those_A": 3.05, "Voronoi_volume_A3": 17.8, "Bader_charge_e": -0.55}, "top_over_its_two_ends_eV": {"r²SCAN": [1.9, 1.9]}, "top_over_the_lowest_form_eV": {"r²SCAN": 2.51}}], "lowest_route_along_[-101]": {"hops_in_a_repeat": 3, "repeat_A": {"[-101]": 2.72, "[1-21]": 4.71}, "highest_hop": 2, "migration_barrier_eV": {"r²SCAN": 2.51, "PBEsol": 2.45, "RPBE": 2.34}}, "lowest_route_along_[1-21]": {"hops_in_a_repeat": 3, "repeat_A": {"[-101]": 2.72, "[1-21]": 4.71}, "highest_hop": 2, "migration_barrier_eV": {"r²SCAN": 2.51, "PBEsol": 2.45, "RPBE": 2.34}}}, {"defect": "the Ir interstitial", "searched": {"PET-MAD": {"starts": 92, "forms": 25, "paths": 446}, "r²SCAN": {"forms": 10, "paths": 13, "further_tops_looked_at": 12}}, "forms": [{"form": "A", "Ir_atom_farthest_off_a_site": {"height_A": 0.73, "neighbours_A": {"C": [2.21, 2.22, 2.23], "Si": [2.26, 2.28, 2.28], "Ir": [2.46, 2.61]}, "next_atom_beyond_those_A": 2.97, "Voronoi_volume_A3": 11.2, "from_the_nearest_Ir_site_A": 2.2, "Bader_charge_e": -0.74}, "host_atoms_well_off_their_sites": 3, "over_the_lowest_form_eV": {"r²SCAN": 0.0}}, {"form": "B", "Ir_atom_farthest_off_a_site": {"height_A": 0.81, "neighbours_A": {"C": [2.14, 2.14, 2.35], "Si": [2.22, 2.29, 2.29], "Ir": [2.51, 2.6, 2.78]}, "next_atom_beyond_those_A": 3.32, "Voronoi_volume_A3": 11.0, "from_the_nearest_Ir_site_A": 2.33, "Bader_charge_e": -0.75}, "host_atoms_well_off_their_sites": 2, "over_the_lowest_form_eV": {"r²SCAN": 0.25}}, {"form": "C", "Ir_atom_farthest_off_a_site": {"height_A": 0.8, "neighbours_A": {"C": [2.14, 2.15, 2.35], "Si": [2.22, 2.28, 2.29], "Ir": [2.51, 2.6, 2.77]}, "next_atom_beyond_those_A": 3.33, "Voronoi_volume_A3": 11.0, "from_the_nearest_Ir_site_A": 2.31, "Bader_charge_e": -0.75}, "host_atoms_well_off_their_sites": 2, "over_the_lowest_form_eV": {"r²SCAN": 0.27}}, {"form": "D", "Ir_atom_farthest_off_a_site": {"height_A": 0.78, "neighbours_A": {"C": [2.16, 2.23, 2.25], "Si": [2.29, 2.3, 2.31], "Ir": [2.47, 2.66, 2.82]}, "next_atom_beyond_those_A": 3.26, "Voronoi_volume_A3": 11.2, "from_the_nearest_Ir_site_A": 2.2, "Bader_charge_e": -0.68}, "host_atoms_well_off_their_sites": 3, "over_the_lowest_form_eV": {"r²SCAN": 0.33}}, {"form": "E", "Ir_atom_farthest_off_a_site": {"height_A": 0.99, "neighbours_A": {"C": [1.88, 2.09], "Si": [2.22]}, "next_atom_beyond_those_A": 2.47, "Voronoi_volume_A3": 11.5, "from_the_nearest_Ir_site_A": 2.49, "Bader_charge_e": -0.37}, "host_atoms_well_off_their_sites": 2, "over_the_lowest_form_eV": {"r²SCAN": 0.36}}, {"form": "F", "Ir_atom_farthest_off_a_site": {"height_A": 0.89, "neighbours_A": {"C": [1.92, 2.21, 2.36], "Si": [2.24, 2.36, 2.43], "Ir": [2.51]}, "next_atom_beyond_those_A": 2.78, "Voronoi_volume_A3": 11.1, "from_the_nearest_Ir_site_A": 2.29, "Bader_charge_e": -0.47}, "host_atoms_well_off_their_sites": 2, "over_the_lowest_form_eV": {"r²SCAN": 0.52}}, {"form": "G", "Ir_atom_farthest_off_a_site": {"height_A": 0.64, "neighbours_A": {"C": [1.69]}, "next_atom_beyond_those_A": 2.34, "Voronoi_volume_A3": 12.0, "from_the_nearest_Ir_site_A": 2.37, "Bader_charge_e": -0.93}, "host_atoms_well_off_their_sites": 1, "over_the_lowest_form_eV": {"r²SCAN": 0.63}}, {"form": "H", "Ir_atom_farthest_off_a_site": {"height_A": 0.68, "neighbours_A": {"C": [1.69]}, "next_atom_beyond_those_A": 2.33, "Voronoi_volume_A3": 12.0, "from_the_nearest_Ir_site_A": 2.4, "Bader_charge_e": -0.95}, "host_atoms_well_off_their_sites": 1, "over_the_lowest_form_eV": {"r²SCAN": 0.71}}, {"form": "I", "Ir_atom_farthest_off_a_site": {"height_A": 0.67, "neighbours_A": {"C": [1.77]}, "next_atom_beyond_those_A": 2.3, "Voronoi_volume_A3": 12.4, "from_the_nearest_Ir_site_A": 2.27, "Bader_charge_e": -0.83}, "host_atoms_well_off_their_sites": 1, "over_the_lowest_form_eV": {"r²SCAN": 0.93}}], "formation_energy_eV": {"r²SCAN": 3.57, "PBEsol": 3.6, "RPBE": 3.27}, "main_hops": [{"hop": 1, "between_forms": ["I", "H"], "atoms_that_move_A": [["C", 0.53]], "C_at_the_top": {"height_A": 2.28, "neighbours_A": {"Si": [1.76, 1.92], "Ir": [1.77]}, "next_atom_beyond_those_A": 2.69, "Voronoi_volume_A3": 12.2, "Bader_charge_e": -1.47}, "top": "Its higher end, as no barrier was found between the two.", "top_over_its_two_ends_eV": {"r²SCAN": [0.0, 0.21]}, "top_over_the_lowest_form_eV": {"r²SCAN": 0.93}}, {"hop": 2, "between_forms": ["G", "D"], "atoms_that_move_A": [["Ir", 2.03], ["Si", 0.85]], "Ir_at_the_top": {"height_A": 0.74, "neighbours_A": {"C": [1.84]}, "next_atom_beyond_those_A": 2.22, "Voronoi_volume_A3": 12.1, "Bader_charge_e": -0.52}, "top_over_its_two_ends_eV": {"r²SCAN": [0.62, 0.92]}, "top_over_the_lowest_form_eV": {"r²SCAN": 1.25}}, {"hop": 3, "between_forms": ["I", "D"], "atoms_that_move_A": [["Ir", 1.49], ["Si", 1.17]], "Ir_at_the_top": {"height_A": 0.74, "neighbours_A": {"C": [1.85, 2.45], "Si": [2.21, 2.37], "Ir": [2.47]}, "next_atom_beyond_those_A": 2.6, "Voronoi_volume_A3": 12.0, "Bader_charge_e": -0.51}, "top_over_its_two_ends_eV": {"r²SCAN": [0.38, 0.98]}, "top_over_the_lowest_form_eV": {"r²SCAN": 1.31}}], "lowest_route_along_[-101]": {"hops_in_a_repeat": 6, "repeat_A": {"[-101]": 2.72, "[1-21]": 4.71}, "highest_hop": 3, "migration_barrier_eV": {"r²SCAN": 1.31, "PBEsol": 1.26, "RPBE": 1.1}}, "lowest_route_along_[1-21]": {"hops_in_a_repeat": 6, "repeat_A": {"[-101]": 2.72, "[1-21]": 4.71}, "highest_hop": 3, "migration_barrier_eV": {"r²SCAN": 1.31, "PBEsol": 1.26, "RPBE": 1.1}}}], "result": {"in the perfect crystal": {"carried_in_r²SCAN_by": "the Ir vacancy", "activation_energy_eV": {"r²SCAN": 4.33, "PBEsol": 4.7, "RPBE": 4.07}}, "along [-101]": {"carried_in_r²SCAN_by": "the Ir vacancy", "activation_energy_eV": {"r²SCAN": 3.79, "PBEsol": 3.97, "RPBE": 3.55}}, "along [1-21]": {"carried_in_r²SCAN_by": "the Ir vacancy", "activation_energy_eV": {"r²SCAN": 3.79, "PBEsol": 3.97, "RPBE": 3.55}}, "easiest_direction_less_the_perfect_crystal_eV": {"r²SCAN": -0.54, "PBEsol": -0.73, "RPBE": -0.52}, "agreement": "The methods agree on the sign. In r²SCAN, PBEsol and RPBE the activation energy is lower along the interface. They span 0.21 eV, or 29% of the largest.", "log10_rates": {"about": "The common logarithm of (kT/h) exp(−E/kT), per second, with that activation energy as E. The prefactor is assumed, and entropies and correlation are left out, so it may be off by a few powers of ten.", "at_100_C": {"easiest direction": {"r²SCAN": -38.3, "PBEsol": -40.7, "RPBE": -35.1, "spread": 5.6}, "perfect crystal": {"r²SCAN": -45.6, "PBEsol": -50.6, "RPBE": -42.1, "spread": 8.5}}, "at_400_C": {"easiest direction": {"r²SCAN": -15.2, "PBEsol": -16.6, "RPBE": -13.4, "spread": 3.2}, "perfect crystal": {"r²SCAN": -19.3, "PBEsol": -22.0, "RPBE": -17.3, "spread": 4.7}}}}, "structures": {"of": "the Ir vacancy, at the interface, relaxed in r²SCAN", "cell_A": [[8.1561, 4.7089, 0.0], [-8.1561, 4.7089, 0.0], [0.0, 0.0, 23.4848]], "interface_at_z_A": 11.74, "symbols": "Si Si Si C C C Si Si Si C C C Si Si Si C C C Ir Ir Ir Ir Ir Ir Ir Ir Ir Ir Ir Ir Si Si Si C C C Si Si Si C C C Si Si Si C C C Si Si Si C C C Si Si Si C C C Si Si Si C C C Si Si Si C C C Si Si Si C C C Si Si Si C C C Ir Ir Ir Ir Ir Ir Ir Ir Ir Ir Ir Ir Ir Ir Ir Ir Ir Ir Ir Ir Ir Ir Ir Ir Ir Ir Ir Ir Ir Ir Ir Ir Ir Ir Ir Ir Ir Ir Ir Ir Ir Ir Ir Ir Ir Ir Ir Ir Ir Ir Ir Ir Ir Ir Ir Ir Ir Ir Ir", "lowest_form_A": [[2.73, 1.57, 20.45], [-2.7, 4.69, 20.45], [-0.01, 3.13, 20.45], [-1.8, 3.13, 20.97], [0.91, 1.56, 21.09], [0.91, 4.7, 21.06], [0.01, 6.28, 20.45], [-5.42, 9.4, 20.45], [-2.72, 7.84, 20.45], [-4.52, 7.84, 20.97], [-1.8, 6.27, 21.09], [-1.8, 9.41, 21.06], [5.45, 6.28, 20.45], [0.02, 9.4, 20.45], [2.71, 7.84, 20.45], [0.91, 7.84, 20.97], [3.63, 6.27, 21.09], [3.63, 9.41, 21.06], [0.9, 3.14, 23.01], [2.29, 0.78, 23.01], [4.99, 0.76, 23.01], [-1.8, 3.13, 23.06], [-1.82, 7.85, 23.01], [-0.43, 5.49, 23.01], [2.27, 5.46, 23.01], [-4.52, 7.84, 23.06], [3.62, 7.85, 23.01], [5.01, 5.49, 23.01], [7.7, 5.46, 23.01], [0.91, 7.84, 23.06], [2.77, 1.56, 12.86], [2.68, 4.63, 12.88], [-0.01, 3.17, 12.86], [-1.8, 3.13, 13.58], [0.91, 1.56, 13.42], [0.91, 4.69, 13.59], [0.91, 4.7, 15.45], [-1.8, 3.13, 15.44], [0.91, 1.56, 15.37], [-0.89, 1.56, 16.05], [-0.9, 4.7, 16.04], [1.82, 3.12, 16.05], [1.82, 3.12, 17.93], [-0.89, 1.56, 17.93], [-0.9, 4.7, 17.93], [-2.72, 4.71, 18.55], [0.02, 3.13, 18.55], [2.72, 1.55, 18.55], [0.09, 6.27, 12.89], [-0.02, 9.37, 12.86], [-2.75, 7.91, 12.89], [-4.53, 7.83, 13.58], [-1.8, 6.27, 13.41], [-1.8, 9.41, 13.59], [-1.8, 9.41, 15.44], [-4.53, 7.84, 15.44], [-1.8, 6.27, 15.39], [-3.61, 6.27, 16.04], [-3.62, 9.41, 16.04], [-0.9, 7.83, 16.04], [-0.9, 7.83, 17.93], [-3.61, 6.27, 17.93], [-3.62, 9.41, 17.93], [-5.44, 9.41, 18.55], [-2.7, 7.84, 18.55], [0.0, 6.26, 18.55], [5.53, 6.27, 12.88], [5.4, 9.34, 12.89], [2.68, 7.91, 12.88], [0.91, 7.84, 13.58], [3.63, 6.27, 13.4], [3.63, 9.41, 13.59], [3.63, 9.41, 15.45], [0.91, 7.84, 15.44], [3.63, 6.27, 15.39], [1.83, 6.27, 16.04], [1.81, 9.41, 16.05], [4.54, 7.83, 16.04], [4.54, 7.83, 17.93], [1.83, 6.27, 17.93], [1.82, 9.41, 17.93], [0.0, 9.41, 18.55], [2.74, 7.84, 18.55], [5.44, 6.26, 18.55], [2.27, 2.33, 1.75], [0.91, 4.7, 1.68], [-1.81, 4.71, 1.75], [-0.43, 2.34, 1.75], [3.64, 1.56, 3.94], [2.27, 3.91, 3.94], [-0.44, 3.92, 3.94], [0.91, 1.56, 3.98], [4.98, 0.79, 6.17], [-1.8, 3.13, 6.2], [0.93, 3.13, 6.17], [2.27, 0.77, 6.17], [-1.8, 4.7, 8.39], [-0.42, 2.33, 8.41], [2.25, 2.33, 8.41], [0.91, 4.68, 8.39], [-0.39, 3.83, 10.58], [3.53, 1.56, 10.58], [2.3, 3.96, 10.59], [-0.45, 7.04, 1.75], [-1.81, 9.4, 1.68], [-4.53, 9.42, 1.75], [-3.15, 7.05, 1.75], [0.92, 6.27, 3.96], [-0.45, 8.62, 3.94], [-3.17, 8.62, 3.96], [-1.8, 6.27, 3.97], [2.27, 5.49, 6.17], [-4.52, 7.84, 6.2], [-1.79, 7.84, 6.17], [-0.45, 5.47, 6.17], [-4.52, 9.42, 8.4], [-3.16, 7.05, 8.4], [-0.45, 7.06, 8.39], [-1.78, 9.42, 8.39], [-3.13, 8.57, 10.6], [-1.8, 6.27, 10.6], [0.85, 6.27, 10.6], [-0.4, 8.71, 10.58], [4.99, 7.04, 1.75], [3.63, 9.41, 1.68], [0.91, 9.42, 1.75], [2.28, 7.05, 1.75], [6.35, 6.26, 3.94], [5.0, 8.62, 3.96], [2.28, 8.63, 3.94], [3.63, 6.27, 3.97], [7.7, 5.49, 6.17], [0.92, 7.84, 6.2], [3.64, 7.84, 6.17], [4.99, 5.48, 6.17], [0.92, 9.44, 8.41], [2.28, 7.04, 8.4], [4.98, 7.06, 8.4], [3.62, 9.42, 8.39], [2.3, 8.59, 10.59], [3.64, 6.27, 10.62], [6.31, 6.27, 10.59], [5.02, 8.68, 10.6]], "top_of_the_easiest_route_A": [[2.73, 1.57, 20.45], [-2.7, 4.69, 20.45], [-0.01, 3.13, 20.45], [-1.8, 3.13, 20.97], [0.91, 1.56, 21.09], [0.91, 4.7, 21.06], [0.01, 6.28, 20.45], [-5.42, 9.4, 20.45], [-2.72, 7.84, 20.45], [-4.52, 7.84, 20.97], [-1.8, 6.27, 21.09], [-1.8, 9.41, 21.06], [5.45, 6.28, 20.45], [0.02, 9.4, 20.45], [2.71, 7.84, 20.45], [0.91, 7.84, 20.97], [3.63, 6.27, 21.09], [3.63, 9.41, 21.06], [0.9, 3.14, 23.01], [2.29, 0.78, 23.01], [4.99, 0.76, 23.01], [-1.8, 3.13, 23.06], [-1.82, 7.85, 23.01], [-0.43, 5.49, 23.01], [2.27, 5.46, 23.01], [-4.52, 7.84, 23.06], [3.62, 7.85, 23.01], [5.01, 5.49, 23.01], [7.7, 5.46, 23.01], [0.91, 7.84, 23.06], [2.81, 1.55, 12.87], [2.68, 4.63, 12.86], [0.01, 3.12, 12.74], [-1.8, 3.12, 13.44], [0.93, 1.51, 13.4], [0.88, 4.66, 13.51], [0.9, 4.68, 15.4], [-1.81, 3.15, 15.38], [0.91, 1.56, 15.37], [-0.9, 1.58, 16.01], [-0.91, 4.71, 16.02], [1.81, 3.12, 16.03], [1.81, 3.12, 17.93], [-0.9, 1.57, 17.92], [-0.91, 4.7, 17.92], [-2.72, 4.71, 18.54], [0.01, 3.13, 18.54], [2.72, 1.55, 18.55], [0.06, 6.26, 12.85], [-0.03, 9.32, 12.88], [-2.76, 7.92, 12.9], [-4.54, 7.84, 13.59], [-1.8, 6.33, 13.49], [-1.8, 9.41, 13.59], [-1.81, 9.41, 15.44], [-4.53, 7.84, 15.44], [-1.8, 6.3, 15.42], [-3.62, 6.28, 16.05], [-3.63, 9.42, 16.04], [-0.9, 7.85, 16.06], [-0.9, 7.84, 17.94], [-3.62, 6.27, 17.94], [-3.62, 9.41, 17.93], [-5.44, 9.41, 18.55], [-2.7, 7.84, 18.55], [0.0, 6.26, 18.54], [5.49, 6.23, 12.84], [5.4, 9.49, 12.97], [2.69, 7.9, 12.85], [0.92, 7.82, 13.58], [3.62, 6.26, 13.39], [3.64, 9.41, 13.58], [3.63, 9.41, 15.45], [0.91, 7.83, 15.44], [3.63, 6.26, 15.37], [1.82, 6.25, 16.02], [1.81, 9.41, 16.04], [4.54, 7.83, 16.01], [4.54, 7.83, 17.92], [1.82, 6.26, 17.92], [1.81, 9.41, 17.93], [0.0, 9.43, 18.55], [2.74, 7.84, 18.54], [5.44, 6.26, 18.54], [2.27, 2.34, 1.76], [0.91, 4.7, 1.68], [-1.81, 4.71, 1.75], [-0.43, 2.34, 1.75], [3.64, 1.56, 3.95], [2.27, 3.91, 3.95], [-0.44, 3.92, 3.95], [0.92, 1.56, 3.99], [5.0, 0.77, 6.19], [-1.79, 3.13, 6.22], [0.92, 3.13, 6.2], [2.28, 0.76, 6.18], [-1.82, 4.66, 8.5], [-0.43, 2.36, 8.45], [2.24, 2.34, 8.43], [0.9, 4.69, 8.41], [0.85, 1.75, 10.76], [3.6, 1.52, 10.6], [2.34, 3.96, 10.59], [-0.45, 7.04, 1.75], [-1.81, 9.41, 1.69], [-4.53, 9.42, 1.75], [-3.15, 7.05, 1.75], [0.92, 6.27, 3.96], [-0.45, 8.63, 3.96], [-3.16, 8.63, 3.96], [-1.8, 6.27, 3.97], [2.27, 5.48, 6.18], [-4.53, 7.83, 6.22], [-1.79, 7.82, 6.16], [-0.45, 5.46, 6.18], [-4.5, 9.42, 8.4], [-3.16, 7.03, 8.4], [-0.42, 7.04, 8.38], [-1.8, 9.38, 8.36], [-3.12, 8.56, 10.62], [-1.75, 6.33, 10.55], [0.88, 6.27, 10.58], [-0.39, 8.67, 10.6], [4.99, 7.04, 1.75], [3.63, 9.4, 1.68], [0.91, 9.42, 1.75], [2.28, 7.05, 1.76], [6.36, 6.27, 3.94], [4.99, 8.62, 3.95], [2.28, 8.63, 3.94], [3.63, 6.26, 3.99], [7.7, 5.5, 6.18], [0.93, 7.84, 6.2], [3.66, 7.84, 6.18], [5.0, 5.48, 6.19], [0.91, 9.43, 8.39], [2.31, 7.04, 8.4], [5.0, 7.07, 8.42], [3.63, 9.4, 8.4], [2.28, 8.59, 10.59], [3.63, 6.28, 10.6], [6.32, 6.14, 10.58], [6.07, 8.59, 11.0]]}, "run_times": ["search for forms and paths on the learned potential PET-MAD, 2 runs (143 to 145 atoms): 491 to 5,045 s each on 16 vCPUs (AMD EPYC, Intel Xeon).", "r²SCAN relaxations of forms, paths and saddles in the DFT code, 40 runs (107 to 145 atoms): 271 to 3,720 s each on 8 vCPUs (AMD EPYC, Intel Xeon).", "search for forms and paths on the learned potential PET-MAD, 22 runs (107 to 145 atoms): 2 to 1,938 s each on 8 vCPUs (AMD EPYC, Intel Xeon).", "r²SCAN single point, with a search for lower electronic states, in the DFT code, 22 runs (107 to 145 atoms): 40 to 57 s each on one H200.", "r²SCAN single point, with a search for lower electronic states, in the DFT code, 2 runs (109 to 143 atoms): 43 to 63 s each on one H100.", "PBEsol stresses of the perfect crystal, for its lattice, in the DFT code (1 atoms): 5 s on 16 vCPUs (AMD EPYC).", "PBEsol single point, with a search for lower electronic states, in the DFT code, 2 runs (109 to 143 atoms): 22 s each on one H100.", "PBEsol single point, with a search for lower electronic states, in the DFT code, 7 runs (107 to 145 atoms): 18 to 22 s each on one H200.", "RPBE stresses of the perfect crystal, for its lattice, in the DFT code (1 atoms): 5 s on 16 vCPUs (AMD EPYC).", "RPBE single point, with a search for lower electronic states, in the DFT code, 4 runs (107 to 143 atoms): 21 to 22 s each on one H100.", "RPBE single point, with a search for lower electronic states, in the DFT code, 5 runs (107 to 145 atoms): 19 to 25 s each on one H200.", "PBEsol single point, with a search for lower electronic states, in the DFT code, 2 runs (108 to 144 atoms): 110 to 323 s each on 16 vCPUs (AMD EPYC).", "RPBE single point, with a search for lower electronic states, in the DFT code, 2 runs (108 to 144 atoms): 113 to 300 s each on 16 vCPUs (AMD EPYC)."]}